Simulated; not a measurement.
{"reaction": "CoCl2 + BH3 → CoHCl + BH2Cl", "what": "Exchange of ligands in the gas: Cl on Co changes places with H on the B of BH3.", "about": "One reaction of two uncharged molecules in the gas. The first is a precursor for atomic layer or chemical vapour deposition, a fragment of one or the product of its earlier exchanges, and the other a co-reactant, etchant, by-product or radical that it may meet. Such reactions run where doses overlap, and are only analogues of those on a surface. The reaction was listed by rule, so the same pair may react faster in another way, and its molecules may never have been made. Each is taken as a monomer, though some, such as BH3 and many of Al's, dimerise. Formulas show which atoms are joined, and no multiple bonds.", "method": {"program": "PySCF 2.15.1, in Gaussian basis sets with density fitting. Elements beyond Kr have scalar-relativistic core potentials, and lighter ones no relativity.", "search": "The learned potential OrbMol-v2 searched each molecule's shapes, conformers and spins. It sought the path from random guesses with the bonds half made, and by drawing the free molecules together, and followed each saddle down on both sides. Isomers of one complex are taken to interconvert freely.", "structures": "The lowest few forms of each molecule and the lowest path's saddles were relaxed in ωB97X-D3(BJ), in def2-TZVP with def2-SVP on C and H. So were that path's intermediates, and the reactants' complex and the deepest one where the potential binds them by over 34 kJ/mol, in one whole spin. That functional also gave the harmonic vibrations (by finite differences), the dipoles, the Mayer bond orders and the Hirshfeld charges, whose free atoms are spherical, spin-restricted Hartree–Fock ones.", "energies": "Single points on those structures in def2-TZVPD, with no counterpoise correction. ωB97M-V is the main method, and each molecule has the spin that is lowest in it. Open shells are unrestricted, and so is a singlet saddle, pair's complex or molecule with a partly filled d shell, where ωB97X-D3(BJ) finds that lower. Those states were tested for stability only in that functional, from which the others start. The d⁰ molecules of Cr, Ru and Os were tested too, unless a doubt says otherwise, but are taken as open shells only where all four functionals prefer that by 8 kJ/mol or more, since exact exchange favours it. Other singlet molecules are restricted and untested. r²SCAN has no exact exchange, and usually puts barriers too low. Spin–orbit coupling is left out, but for the levels of free O, OH and halogen atoms, which are from separate first-order PBE0 runs in our DFT code.", "CCSD(T)": "On restricted Hartree–Fock orbitals with a frozen core, in def2-TZVPP, plus MP2's change on going to def2-QZVPP. It isn't extrapolated to a complete basis. Transition metals' outer s and p shells, and the d shells of Ga to Br and In to I, are correlated in these valence bases with no counterpoise correction, which overbinds their saddles and complexes (by up to 26 kJ/mol, or 39%, in a few tests in MP2).", "thermal_terms": "Ideal gases at 1 bar, of rigid rotors with unscaled harmonic vibrations, each in one conformer. The entropy of modes under about 100 cm⁻¹ is damped by Grimme's formula. All the methods share these terms.", "rates": "Transition-state theory from the free reactants over each saddle, with Eckart's tunnelling. That is in series with their meeting, as hard spheres 5 Å across, and with the products' parting, by detailed balance with such a meeting (or for a single product, with its falling apart at kT/h). They're forward rates, in the limit of high pressure, with any complex in a steady state. An error of 10 kJ/mol changes one eightfold at 300 °C. The shared entropies' error can be tenfold too, and isn't in the spread."}, "known_errors": ["Against measurements on small molecules, ωB97M-V missed three of our five marks. Its reaction enthalpies are off by 7 kJ/mol on average (8%) in 27 cases with no transition metal, which passed, and by 20 (24%) in 14 with one, which missed. Its 16 rates of abstraction are off threefold on average, which passed. Its 12 other rates are off twentyfold, and their changes between like cases by 106%, which missed. The worst are its only two of transition metals: Ti(NMe2)4 with NH3 is ten million times too slow, for no known reason, and Fe(CO)4 with H2, which changes spin, 20,000 times too fast. Its 20 activation energies are off by 7 kJ/mol (42%), which missed. In that order CCSD(T), which lacks that Ti case, is off by 6%, 16%, elevenfold, eightfold and 21%. Four more cases have no calculated rate. Nearly all the rates are of silanes and germanes, and none is of Mo, W, Ru, Rh or Ir, nor of an exchange between centres, a silylation, an addition to an oxo or a transfer of O.", "In 47 random cases with a rate, most of them small, a separate search from other random starts gave one over ten times higher in 1 (2%), by 300,000 times, and over ten times lower in 2.", "DFT refines only the potential's lowest saddle for a stage, unless that fails. "], "molecules": {"CoCl2": {"spin": "quartet", "reacting_bonds": ["Co–Cl 2.09 Å, order 1.13"], "charges_e": ["Co +0.44"], "dipole_D": 0.0, "symmetry_number": 2}, "BH3": {"spin": "singlet", "reacting_bonds": ["B–H 1.20 Å, order 0.98"], "charges_e": ["B +0.18"], "dipole_D": 0.0, "symmetry_number": 6}, "CoHCl": {"spin": "quartet", "reacting_bonds": ["Co–H 1.57 Å, order 0.96"], "charges_e": ["Co +0.47"], "dipole_D": 1.79, "symmetry_number": 1}, "BH2Cl": {"spin": "singlet", "reacting_bonds": ["B–Cl 1.74 Å, order 1.32"], "charges_e": ["B +0.17"], "dipole_D": 0.64, "symmetry_number": 2}}, "reaction_enthalpy_at_298_K_kJ_mol": {"ωB97M-V": 57.1, "PW6B95-D3(BJ)": 55.6, "PBE0-D3(BJ)": 51.0, "r²SCAN-D4": 64.3, "CCSD(T)": 59.3, "range": "13.3 kJ/mol, 23% of their mean size", "signs": "agree"}, "of_which_zero_point_kJ_mol": -2.0, "reaction_entropy_at_298_K_J_mol_K": 19.3, "ωB97M-V_reaction_free_energy_at_1_bar_kJ_mol": {"100 °C": 49.4, "200 °C": 46.8, "300 °C": 44.0, "400 °C": 41.0}, "paths": [{"whole_spin": "quartet", "tries": 64, "path": "The lowest found. A lower one may exist.", "stages": [{"no_barrier": "On the potential the free reactants can fall together into an intermediate with both the old and the new bonds with no barrier. ωB97X-D3(BJ) single points at 23 places on that approach, from +1 to -122 kJ/mol over those molecules in their lowest spins, show none over 4 kJ/mol, though one between two of them wouldn't show, and that functional and basis tend to bind more than ωB97M-V does."}, {"no_barrier": "On the potential the free products can fall together into an intermediate with both the old and the new bonds with no barrier. ωB97X-D3(BJ) single points at 24 places on that approach, from +9 to -188 kJ/mol over those molecules in their lowest spins, show none over 4 kJ/mol, though one between two of them wouldn't show, and that functional and basis tend to bind more than ωB97M-V does."}], "lowest_complexes_found": [{"what": "an intermediate with both the old and the new bonds", "enthalpy_over_the_free_reactants_at_298_K_kJ_mol": {"ωB97M-V": -107.5, "PW6B95-D3(BJ)": -120.1, "PBE0-D3(BJ)": -125.5, "r²SCAN-D4": -127.0, "range": "19.5 kJ/mol, 16% of their mean size", "signs": "agree"}, "entropy_at_298_K_J_mol_K": -128.1, "parting": ["Co–Cl 2.36 Å, order 0.49", "B–H 1.27 Å, order 0.72"], "forming": ["Co–H 1.85 Å, order 0.27", "B–Cl 1.94 Å, order 0.80"], "other_bonds_between_the_two": ["Co–B 2.05 Å, order 0.43", "Co–H 1.85 Å, order 0.27"], "charge_on_the_first_reactants_atoms_e": 0.1, "spin_on_them": 2.86}]}], "rates": {"no_saddle": "The methods enter only by the reaction's free energy, so their agreement says nothing of the rate's error.", "°C": [100, 200, 300, 400], "log10_rate_constant_cm3_per_molecule_and_s": {"ωB97M-V": [-16.3, -14.5, -13.3, -12.5], "PW6B95-D3(BJ)": [-16.1, -14.3, -13.2, -12.3], "PBE0-D3(BJ)": [-15.5, -13.8, -12.8, -12.0], "r²SCAN-D4": [-17.3, -15.3, -14.0, -13.0], "CCSD(T)": [-16.6, -14.8, -13.5, -12.6], "range": [1.8, 1.5, 1.2, 1.0]}, "ωB97M-V_log10_chance_per_collision": [-7.1, -5.4, -4.2, -3.4], "ωB97M-V_limited_at_300_°C_by": "the products' parting, so this is only a ceiling, and the need to line up can make the real rate far lower"}, "run_times": ["search over shapes, conformers and spins, with the learned potential OrbMol-v2, 4 runs (3 to 4 atoms): 10 to 14 s each on 4 vCPUs (AMD EPYC, Intel Xeon).", "ωB97X-D3(BJ) relaxations and vibrations, and single points in four functionals, in PySCF, 2 runs (3 atoms): 158 to 1,022 s each on 16 vCPUs (AMD EPYC).", "ωB97X-D3(BJ) relaxations and vibrations, and single points in four functionals, in PySCF, 2 runs (4 atoms): 14 to 18 s each on 4 vCPUs (AMD EPYC).", "search for a reaction's path, with the learned potential OrbMol-v2 (7 atoms): 94 s on 16 vCPUs (AMD EPYC).", "ωB97X-D3(BJ) single points along a path, in PySCF, 2 runs (7 atoms): 1,202 to 1,654 s each on 8 vCPUs (Intel Xeon).", "ωB97X-D3(BJ) relaxation of a complex, its vibrations, and single points in four functionals, in PySCF (7 atoms): 582 s on 8 vCPUs (Intel Xeon).", "CCSD(T) in a triple-zeta basis, and MP2 in that and a quadruple-zeta one, in PySCF (3 atoms): 379 s on 8 vCPUs (AMD EPYC).", "CCSD(T) in a triple-zeta basis, and MP2 in that and a quadruple-zeta one, in PySCF, 3 runs (3 to 4 atoms): 5 to 112 s each on 4 vCPUs (AMD EPYC, Intel Xeon)."]}